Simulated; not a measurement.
{"material": "R-3m YOF(0001) on C2/c YNbO₄(22-1)", "family": "junctions of semiconductors and insulators", "design": {"substrate": "YNbO4", "film": "YOF", "fit": 1}, "method": "One abrupt interface between two stoichiometric slabs in vacuum, at 0 K, with the film strained to the substrate. Indices are on the axes of each space group's standard setting. Each crystal was relaxed beforehand in r²SCAN+rVV10 in VASP. The learned potential PET-MAD ranked its faces and endings, and with D3 chose the arrangement, and but for magnetic metals and some other magnets set the film's thinning and inner displacements and each slab's far face, which DFT holds as they are. r²SCAN+rVV10 in our DFT code (PAW, 480 eV, dipole correction) relaxed up to 6 Å on each side of the interface, and the same atoms of each slab alone, for up to three pairs of endings. The values are those of the pair with the highest work of separation less the cost of its two cuts, which is the potential's less what the bare slabs gain in DFT. Band edges are those of the unstrained bulk crystals in HSE06, plus any spin–orbit shift from r²SCAN in VASP, lined up by the atoms' potentials in each slab's middle, and followed to the interface along any field there.", "check_against_measurements": {"summary": "The valence offsets were compared with published measurements on 103 pairs, whatever face was measured, and the conduction offsets on 40, many of them derived from measured gaps. They were 0.91 and 0.93 eV off (root mean square). Half of the valence offsets were within 0.38 eV, but 19 missed by over 1 eV, and the worst by 3.9 eV. Sorted afterwards, those with a face that is said to be made neutral by a partly filled plane, or with a warning of a field, did no better than predicting no change, and those with a gap of over 6 eV were about 1.2 eV off. The work and the dipole are unchecked. About a fifth of the library was added after this comparison: most of its magnets, ordered alloys and semimetals, every crystal of over 24 atoms, and those with Pr, Nd or a noble gas.", "properties": {"valence offset": {"bar": "missed, with a mean error in a change of 0.92 eV, against a bar of 0.35 and 1.76 for predicting no change", "least_change_taken_as_resolved": "0.95 eV"}, "conduction offset": {"bar": "missed, with a mean error in a change of 0.70 eV, against a bar of 0.35 and 1.42 for predicting no change", "least_change_taken_as_resolved": "0.95 eV"}}}, "known_limit": "Our DFT code often warns that a k-mesh, which is shifted off Γ, lacks the crystal's symmetry. For 107 bulk crystals with that warning, the HSE06 gaps were within 0.1 eV of VASP's. Its effect on the slabs is untested.", "warnings": ["Nothing tests how far the two crystals would react in time, or whether this interface could be grown. Other faces, endings or oxygen contents can give very different values."], "caution": "Some of these results are doubtful; see the notes after them.", "substrate": {"formula": "YNbO4", "space_group": "C2/c", "lattice_lengths_A": [7.042, 10.927, 5.073], "face": "(22-1)", "cells_in_the_ending": 1, "outer_planes_before_relaxing": "O, O₃ at 1.1 Å, Y₂Nb₂ at 1.7 Å, O₃ at 2.3 Å", "on_the_relaxed_bare_face": "each element's outermost atom lies at a depth of 0.0 Å for O, 1.7 Å for Nb and 1.8 Å for Y", "hse06_gap_eV": 5.18, "r2scan_rvv10_gap_without_spin_orbit_coupling_eV": 4.1, "spin_orbit_coupling_included": true, "bare_ionisation_energy_eV": 8.14, "bare_electron_affinity_eV": 2.95}, "film": {"formula": "YOF", "space_group": "R-3m", "lattice_lengths_A": [3.786, 3.786, 18.832], "face": "(0001)", "cells_in_the_ending": 1, "outer_planes_before_relaxing": "F, Y at 1.0 Å, O at 1.6 Å", "on_the_relaxed_bare_face": "each element's outermost atom lies at a depth of 0.0 Å for F, 1.1 Å for Y and 1.6 Å for O", "note": "The lattice lengths are the unstrained crystal's, and the bare levels the strained film's.", "hse06_gap_eV": 6.66, "r2scan_rvv10_gap_without_spin_orbit_coupling_eV": 5.47, "spin_orbit_coupling_included": true, "bare_ionisation_energy_eV": 7.56, "bare_electron_affinity_eV": 0.9}, "fit": "4 cells of YOF(0001) on 1 of YNbO₄(22-1), with [10-10] along [1-10], in 49.4 Å² and 156 atoms; the film is strained by +1.0% and −1.5% in the plane and +0.4% along its normal", "values": {"valence_offset_eV": 0.23, "conduction_offset_eV": 1.7, "work_of_separation_J_per_m2": 1.85, "shortest_distance_across_A": 2.26, "interface_dipole_eV": -0.35, "alignment": "staggered (type II), with the lower conduction edge in YNbO₄ and the higher valence edge in YOF"}, "standard_errors": {}, "definitions": {"valence_offset_eV": "The film's valence edge less the substrate's.", "conduction_offset_eV": "The film's conduction edge less the substrate's.", "work_of_separation_J_per_m2": "The energy to part the interface into two relaxed slabs, with the film still strained.", "shortest_distance_across_A": "The shortest distance between an atom of the substrate and one of the film.", "interface_dipole_eV": "How far joining raises the film's levels against the substrate's, from where a common vacuum level puts them."}, "search": ["the learned potential PET-MAD, with D3's dispersion, relaxed 32 placings, and has a work of separation of 1.85 J/m² for this one", "YNbO₄ ends, before relaxing and in one cell of its face, in O, O₃ at 1.1 Å, Y₂Nb₂ at 1.7 Å, O₃ at 2.3 Å", "YOF ends, before relaxing and in one cell of its face, in F, Y at 1.0 Å, O at 1.6 Å"], "other_endings": [], "bonding": "shortest distance across 2.26 Å (F–Y, the film's atom first); contacts within 1.17 times their covalent radii and 0.7 Å of both atoms' shortest: F–Y 8.1 per nm² at 2.26–2.31 Å, F–Nb 2.0 per nm² at 2.31 Å, Y–O 12.2 per nm² at 2.47–2.93 Å", "structure": {"cell_A": [[6.5, 0.0, 0.0], [-0.169, 7.597, 0.0], [0.0, 0.0, 53.76]], "symbols": "O O O O Nb Y Y Nb O O O O O O O O Nb Y Y Nb O O O O O O O O Nb Y Y Nb O O O O O O O O Nb Y Y Nb O O O O O O O O Nb Y Y Nb O O O O O O O O Nb Y Y Nb O O O O O O O O Nb Y Y Nb O O O O F Y O O Y F F Y O O Y F F Y O O Y F F Y O O Y F F Y O O Y F F Y O O Y F F Y O O Y F F Y O O Y F F Y O O Y F F Y O O Y F F Y O O Y F F Y O O Y F", "substrate_atoms": 84, "positions_from_the_learned_potential_A": [[3.99, 3.93, 7.2], [2.47, 6.43, 8.23], [0.16, 4.36, 8.29], [0.07, 0.14, 8.44], [0.79, 6.06, 8.86], [4.32, 0.16, 9.06], [0.88, 2.3, 9.09], [4.34, 4.06, 8.88], [5.13, 2.32, 9.35], [4.9, 5.82, 9.62], [2.62, 3.67, 9.64], [2.35, 0.77, 10.14], [0.95, 5.78, 10.7], [0.58, 2.64, 11.21], [4.81, 0.52, 11.26], [4.57, 3.99, 11.59], [5.34, 2.29, 11.84], [2.25, 4.2, 11.87], [5.52, 6.06, 11.95], [2.49, 0.39, 11.98], [3.14, 6.29, 12.35], [3.09, 2.11, 12.56], [0.78, 0.11, 12.6], [0.33, 4.56, 13.16], [5.57, 2.01, 13.64], [5.12, 6.5, 14.18], [2.81, 4.44, 14.22], [2.77, 0.3, 14.44], [3.39, 6.18, 14.77], [0.4, 0.49, 14.86], [3.68, 2.39, 14.9], [0.52, 4.29, 14.99], [1.32, 2.57, 15.32], [1.1, 6.04, 15.54], [5.29, 3.98, 15.58], [5.01, 0.87, 16.12], [3.58, 5.91, 16.6], [3.3, 2.8, 17.14], [0.99, 0.74, 17.18], [0.77, 4.2, 17.39], [1.57, 2.49, 17.73], [4.91, 4.39, 17.81], [1.69, 6.29, 17.86], [5.2, 0.6, 17.94], [5.83, 6.48, 18.28], [5.78, 2.34, 18.5], [3.47, 0.28, 18.54], [3.02, 4.77, 19.08], [1.76, 2.22, 19.55], [1.31, 6.7, 20.1], [5.5, 4.64, 20.14], [5.45, 0.51, 20.35], [6.08, 6.39, 20.69], [3.09, 0.69, 20.77], [6.37, 2.59, 20.82], [3.21, 4.5, 20.9], [4.0, 2.78, 21.24], [3.79, 6.24, 21.45], [1.48, 4.18, 21.49], [1.2, 1.07, 22.04], [6.25, 6.1, 22.51], [5.99, 3.01, 23.05], [3.68, 0.95, 23.1], [3.45, 4.4, 23.32], [4.26, 2.69, 23.64], [1.09, 4.61, 23.74], [4.36, 6.48, 23.8], [1.39, 0.78, 23.85], [2.02, 6.68, 24.13], [1.95, 2.54, 24.43], [6.17, 0.45, 24.46], [5.7, 4.97, 25.02], [4.46, 2.42, 25.46], [3.96, 6.92, 26.06], [1.73, 4.88, 26.09], [1.64, 0.68, 26.33], [2.27, 6.58, 26.77], [5.81, 0.86, 26.66], [2.53, 2.83, 26.67], [5.83, 4.65, 26.85], [0.19, 2.97, 27.16], [0.0, 6.36, 27.42], [4.09, 4.4, 27.45], [2.5, 6.55, 28.63], [0.51, 2.69, 46.56], [5.88, 4.61, 45.49], [1.55, 4.6, 44.91], [5.87, 4.62, 43.22], [4.76, 6.51, 42.66], [0.5, 2.72, 41.59], [4.82, 2.73, 40.24], [0.49, 2.73, 39.18], [5.87, 4.62, 38.62], [0.49, 2.73, 36.9], [5.87, 4.62, 36.34], [1.54, 4.62, 35.29], [5.87, 4.65, 33.91], [4.74, 6.54, 32.85], [0.47, 2.74, 32.29], [4.74, 2.73, 30.56], [0.45, 2.76, 30.09], [5.95, 4.59, 29.15], [0.43, 6.49, 46.56], [5.96, 0.82, 45.49], [1.63, 0.8, 44.91], [5.96, 0.83, 43.22], [4.84, 2.71, 42.66], [0.41, 6.52, 41.59], [4.74, 6.53, 40.24], [0.41, 6.53, 39.18], [5.96, 0.82, 38.62], [0.41, 6.53, 36.9], [5.96, 0.82, 36.34], [1.62, 0.82, 35.29], [5.95, 0.85, 33.91], [4.79, 2.75, 32.86], [0.39, 6.55, 32.28], [4.71, 6.57, 30.52], [0.43, 6.55, 29.98], [6.08, 0.88, 28.96], [3.8, 0.79, 46.56], [2.67, 2.72, 45.49], [4.84, 2.7, 44.91], [2.66, 2.73, 43.22], [1.55, 4.61, 42.66], [3.79, 0.82, 41.59], [1.62, 0.83, 40.24], [3.78, 0.83, 39.18], [2.66, 2.72, 38.62], [3.78, 0.84, 36.9], [2.66, 2.72, 36.34], [4.83, 2.72, 35.29], [2.64, 2.75, 33.9], [1.53, 4.67, 32.85], [3.78, 0.82, 32.31], [1.63, 0.86, 30.59], [3.75, 0.81, 30.02], [2.39, 2.9, 28.92], [3.72, 4.59, 46.56], [2.58, 6.51, 45.49], [4.76, 6.5, 44.91], [2.58, 6.52, 43.22], [1.63, 0.81, 42.66], [3.7, 4.62, 41.59], [1.53, 4.63, 40.24], [3.7, 4.63, 39.18], [2.58, 6.52, 38.62], [3.7, 4.63, 36.9], [2.58, 6.52, 36.34], [4.75, 6.52, 35.29], [2.55, 6.54, 33.91], [1.6, 0.84, 32.87], [3.72, 4.65, 32.28], [1.56, 4.7, 30.62], [3.68, 4.66, 29.95], [3.92, 1.35, 27.79]], "relaxed_positions_A": [[3.99, 3.93, 7.2], [2.47, 6.43, 8.23], [0.16, 4.36, 8.29], [0.07, 0.14, 8.44], [0.79, 6.06, 8.86], [4.32, 0.16, 9.06], [0.88, 2.3, 9.09], [4.34, 4.06, 8.88], [5.13, 2.32, 9.35], [4.9, 5.82, 9.62], [2.62, 3.67, 9.64], [2.35, 0.77, 10.14], [0.95, 5.78, 10.7], [0.58, 2.64, 11.21], [4.81, 0.52, 11.26], [4.57, 3.99, 11.59], [5.34, 2.29, 11.84], [2.25, 4.2, 11.87], [5.52, 6.06, 11.95], [2.49, 0.39, 11.98], [3.14, 6.29, 12.35], [3.09, 2.11, 12.56], [0.78, 0.11, 12.6], [0.33, 4.56, 13.16], [5.57, 2.01, 13.64], [5.12, 6.5, 14.18], [2.81, 4.44, 14.22], [2.77, 0.3, 14.44], [3.39, 6.18, 14.77], [0.4, 0.49, 14.86], [3.68, 2.39, 14.9], [0.52, 4.29, 14.99], [1.32, 2.57, 15.32], [1.1, 6.04, 15.54], [5.29, 3.98, 15.58], [5.01, 0.87, 16.12], [3.58, 5.91, 16.6], [3.3, 2.8, 17.14], [0.99, 0.74, 17.18], [0.77, 4.2, 17.39], [1.57, 2.49, 17.73], [4.91, 4.39, 17.81], [1.69, 6.29, 17.86], [5.2, 0.6, 17.94], [5.83, 6.48, 18.28], [5.78, 2.34, 18.5], [3.47, 0.28, 18.54], [3.02, 4.77, 19.08], [1.76, 2.22, 19.55], [1.31, 6.7, 20.1], [5.5, 4.64, 20.14], [5.45, 0.51, 20.35], [6.08, 6.39, 20.69], [3.09, 0.69, 20.77], [6.37, 2.59, 20.82], [3.21, 4.5, 20.9], [4.0, 2.78, 21.24], [3.79, 6.24, 21.45], [1.48, 4.18, 21.49], [1.2, 1.07, 22.04], [6.25, 6.11, 22.51], [5.99, 3.01, 23.05], [3.69, 0.95, 23.1], [3.45, 4.4, 23.32], [4.27, 2.7, 23.64], [1.09, 4.61, 23.74], [4.36, 6.49, 23.8], [1.39, 0.78, 23.85], [2.02, 6.68, 24.13], [1.96, 2.53, 24.43], [6.16, 0.46, 24.46], [5.7, 4.97, 25.01], [4.46, 2.44, 25.47], [3.96, 6.92, 26.06], [1.74, 4.88, 26.07], [1.64, 0.68, 26.33], [2.27, 6.58, 26.77], [5.81, 0.86, 26.66], [2.53, 2.82, 26.67], [5.81, 4.65, 26.84], [0.19, 2.98, 27.17], [-0.0, 6.35, 27.42], [4.08, 4.42, 27.46], [2.5, 6.55, 28.62], [0.51, 2.69, 46.52], [5.88, 4.61, 45.45], [1.55, 4.6, 44.88], [5.87, 4.62, 43.19], [4.76, 6.51, 42.62], [0.5, 2.72, 41.56], [4.83, 2.73, 40.2], [0.49, 2.73, 39.15], [5.87, 4.61, 38.59], [0.49, 2.73, 36.87], [5.87, 4.62, 36.31], [1.54, 4.62, 35.25], [5.87, 4.64, 33.9], [4.74, 6.54, 32.83], [0.47, 2.74, 32.28], [4.74, 2.73, 30.55], [0.45, 2.76, 30.08], [5.95, 4.6, 29.15], [0.43, 6.49, 46.52], [5.96, 0.81, 45.45], [1.64, 0.8, 44.88], [5.96, 0.82, 43.19], [4.84, 2.71, 42.62], [0.41, 6.52, 41.56], [4.74, 6.53, 40.2], [0.41, 6.52, 39.15], [5.96, 0.82, 38.59], [0.41, 6.53, 36.87], [5.96, 0.82, 36.31], [1.62, 0.82, 35.25], [5.95, 0.85, 33.91], [4.79, 2.75, 32.84], [0.39, 6.55, 32.27], [4.71, 6.57, 30.52], [0.43, 6.55, 29.97], [6.09, 0.88, 28.96], [3.81, 0.79, 46.52], [2.67, 2.71, 45.45], [4.84, 2.7, 44.88], [2.67, 2.72, 43.19], [1.55, 4.61, 42.62], [3.79, 0.82, 41.56], [1.62, 0.83, 40.2], [3.78, 0.83, 39.15], [2.67, 2.72, 38.59], [3.78, 0.83, 36.87], [2.66, 2.72, 36.31], [4.83, 2.72, 35.25], [2.64, 2.75, 33.89], [1.53, 4.67, 32.84], [3.78, 0.82, 32.31], [1.63, 0.86, 30.59], [3.76, 0.82, 30.02], [2.39, 2.89, 28.92], [3.72, 4.59, 46.52], [2.59, 6.51, 45.45], [4.76, 6.49, 44.88], [2.58, 6.52, 43.19], [1.63, 0.81, 42.62], [3.71, 4.62, 41.56], [1.53, 4.63, 40.2], [3.7, 4.63, 39.15], [2.58, 6.51, 38.59], [3.7, 4.63, 36.87], [2.58, 6.52, 36.31], [4.75, 6.52, 35.25], [2.56, 6.53, 33.9], [1.6, 0.84, 32.85], [3.72, 4.64, 32.27], [1.56, 4.7, 30.61], [3.68, 4.66, 29.94], [3.92, 1.36, 27.8]], "largest_force_eV_per_A": 0.057}, "notes_on_the_results": {"warnings": ["The joined cell has rearranged, moving an atom of F in YOF by 2.9 Å, and another search could end elsewhere.", "The crystals have begun to react or mix, and the values include that. These atoms have lost at least half of their shortest bonds to their own crystal, and are bonded to the other: 1 F of YOF (from Y to Y)."]}, "run_times": ["structure search with the learned potential PET-MAD and D3 (156 atoms): 411 s on 16 vCPUs (AMD EPYC).", "r²SCAN+rVV10 potentials and edges of a bulk crystal in our DFT code, 2 runs (6 to 12 atoms): 5 to 11 s each on 16 vCPUs (AMD EPYC).", "HSE06 band edges of a bulk crystal in our DFT code, 2 runs (6 to 12 atoms): 9 to 24 s each on 16 vCPUs (AMD EPYC, Intel Xeon).", "r²SCAN+rVV10 relaxation of a slab in our DFT code, 3 runs (72 to 156 atoms): 38 to 178 s each on 16 vCPUs (AMD EPYC).", "r²SCAN+rVV10 single point of a slab in our DFT code, 3 runs (72 to 156 atoms): 29 to 233 s each on 16 vCPUs (AMD EPYC, Intel Xeon)."]}